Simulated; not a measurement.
{"formula": "Sc2RuCu2", "space_group": "I4/mmm", "property": "Bader charges", "method": {"name": "r²SCAN, with Bader's analysis of the density", "program": "our DFT code", "known_error": "In our tests on over 100 crystals, our DFT code's and VASP's mean charges of an element differed by 0.01 e in the median, and by about 0.3 e at most, in perchlorates, where our DFT code's match a calculation with all the electrons."}, "notes": ["A Bader charge is not an oxidation state: in a salt it's usually smaller, and in an alloy it also counts how the atoms share the space.", "Our own script averages the atoms' charges, and gives any maximum of the density on a bond between two like atoms of a non-metal or metalloid to those atoms.", "Electrons between the atoms, as in an electride, count as an atom's unless the density has a maximum there."], "structure": {"cell": {"a": 3.228, "c": 14.888}, "sites": [["Sc", "4e", 0, 0, 0.3968], ["Ru", "2a", 0, 0, 0], ["Cu", "4e", 0, 0, 0.2111]], "relaxed_in": "r²SCAN", "starting_structure": "a guess, made by putting other elements into another crystal's structure, and relaxing or resizing it with learned potentials"}, "values": {"mean_charges_e": {"Sc": 1.5, "Ru": -1.75, "Cu": -0.63}, "mean_basin_volumes_Å3": {"Sc": 10.5, "Ru": 23.8, "Cu": 16.4}}, "ground_state": {"method": "r²SCAN", "program": "our DFT code", "energy_above_hull_meV_per_atom": 0, "magnetic_order": "none"}, "run_times": {"this_property": ["Our DFT code, r²SCAN single point with Bader charges (5 atoms, 1,125 k-points): 13 s on 4 vCPUs (AMD EPYC)."]}}